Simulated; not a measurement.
{"formula": "Ti2SiSb3", "space_group": "P-4m2", "property": "orbital make-up of the electronic states", "method": {"name": "r²SCAN, with Löwdin's projections of the states", "program": "our DFT code", "known_error": "In our tests on 61 crystals, our DFT code and VASP agreed within 0.05 eV on a centre and 1 point on a share nine times in ten, but another choice of orbitals often changes a share by 10 to 60% of itself, and typically moves a centre by 0.1 eV, or by 0.3 for an early metal's d and 0.7 for a metal's p."}, "notes": ["Our DFT code projects the states on free atoms' orbitals, made orthogonal by Löwdin's method, and our own script averages over energy, so counts and shares are approximate.", "A shell's centre is the mean energy of the middle 80% of its filled states, over all its element's atoms, and its marks are the means around their 10% and 90% points. Its count includes its share of the bonds, so a formally empty shell has one too.", "Energies are from the Fermi level, and states are counted down to −17 eV. A shell may have gaps between its marks, so its centre is a mean and needn't be a level. Weight in a distant band can pull a mark far out, and the centre too.", "Densities of states are of both spins, and are converged to about 5%, except beside narrow peaks and in dips. Those at the Fermi level are averaged over about 0.1 eV, so beside a steep edge they take in its tail.", "The rest of the states lies in shells that aren't named, such as most elements' outer s, or in no orbital, as between the atoms. Most metals' empty p shells aren't projected on, so their neighbours' counts and shares take in part of that weight.", "These states are calculated without spin–orbit coupling, which would split Sb 5p."], "structure": {"cell": {"a": 3.799, "c": 8.248}, "sites": [["Ti", "2g", 0, 0.5, 0.2509], ["Si", "1a", 0, 0, 0], ["Sb", "1b", 0.5, 0.5, 0], ["Sb", "2g", 0, 0.5, 0.6143]], "relaxed_in": "r²SCAN", "starting_structure": "a guess, made by putting other elements into a structure that a learned potential had relaxed, and scaling its cell"}, "values": {"filled_shells": {"Ti 3d": {"electrons_per_atom": 3.1, "centre_eV": -1.78, "lower_mark_eV": -5.5, "upper_mark_eV": -0.4}, "Si 3p": {"electrons_per_atom": 2.9, "centre_eV": -3.98, "lower_mark_eV": null, "upper_mark_eV": -1.2}, "Sb 5s": {"electrons_per_atom": 1.6, "centre_eV": -9.65, "lower_mark_eV": -12.1, "upper_mark_eV": -5.1}, "Sb 5p": {"electrons_per_atom": 3.4, "centre_eV": -3.45, "lower_mark_eV": -7.7, "upper_mark_eV": -1.1}}, "states_at_the_fermi_level_per_eV_per_atom": 0.35, "mean_states_per_eV_per_atom_in_ranges_from_the_fermi_level": {"−1.5 to 0 eV": 0.6, "−0.3 to 0 eV": 0.36, "0 to 0.3 eV": 0.37, "0 to 1.5 eV": 0.55}, "shares_at_the_fermi_level_percent": {"Ti 3d": 68, "Sb 5p": 19, "Si 3p": 4, "Sb 5s": 2, "the rest": 7}, "states_at_the_fermi_level_per_eV_per_atom_of_its_element": {"Ti 3d": 0.72, "Si 3p": 0.095, "Sb 5s": 0.013, "Sb 5p": 0.14}}, "ground_state": {"method": "r²SCAN", "program": "our DFT code", "energy_above_hull_meV_per_atom": 84, "magnetic_order": "none"}, "notes_on_the_results": {"notes": ["Part of Si 3p lies far down, among the s bands, which pull its lower mark down to −10.0 eV, so that isn't given as a value.", "Within 1.5 eV of the Fermi level the density of states, per eV and atom and averaged over about 0.1 eV, is highest (1.59) at the upper end of that range. Within 1.5 eV of the Fermi level it is lowest (0.27) at +0.75 eV."]}, "run_times": {"this_property": ["Our DFT code, r²SCAN single point with density of states (6 atoms, 405 k-points, 2,312-point k-mesh for the density of states): 31 s on 4 vCPUs (AMD EPYC)."]}}